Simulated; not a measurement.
{"series": "OH replaced by F, on hydroxylated wurtzite ZnO(0001), with 5.6 bridging OH per nm²", "what_changes": "the coverage", "about": "These values are gathered from the members' own records, and the series may have further members that aren't given here. A pair of members is compared in the methods that have both. The methods disagree on it if two put it in opposite orders, each by more than any stated margin, and it's otherwise too close to tell if one is within that margin. Signs are counted likewise. A percentage is null where the mean size is within the margin. Agreement between methods doesn't show that they're right.", "quantities": [{"quantity": "the mean energy of OH(surface) + HF(g) → F(surface) + H₂O(g), in eV", "methods_and_checks": ["r²SCAN+rVV10, on the lowest structures that a search on learned potentials and DFT's relaxations found. A mean or a change counts from the starting surface. RPBE, rev-vdW-DF2 and HSE06 are single points on the r²SCAN+rVV10 structures and lattice, and of those only rev-vdW-DF2 has dispersion. The cell keeps the untreated lattice, so a modified layer can be strained. Energies have no zero-point, thermal or spin–orbit terms, and none is a barrier. These values haven't been checked against measurements."], "members": [{"member": "0.9 per nm², or 1/12 for each (1×1) cell of the unreconstructed face", "note": "The added atoms lie on the surface, and break none of its back bonds.", "r²SCAN+rVV10": -0.45, "RPBE": -0.45, "rev-vdW-DF2": -0.38, "HSE06": -0.46}, {"member": "1.8 per nm², or 1/6 for each (1×1) cell of the unreconstructed face", "note": "The added atoms lie on the surface, and break none of its back bonds.", "r²SCAN+rVV10": -0.49, "RPBE": -0.55, "rev-vdW-DF2": -0.45, "HSE06": -0.52}, {"member": "3.7 per nm², or 1/3 for each (1×1) cell of the unreconstructed face", "note": "The added atoms lie on the surface, and break none of its back bonds.", "r²SCAN+rVV10": -0.43, "RPBE": -0.47, "rev-vdW-DF2": -0.38, "HSE06": -0.46}, {"member": "5.5 per nm², or 1/2 for each (1×1) cell of the unreconstructed face", "note": "The added atoms lie on the surface, and break none of its back bonds.", "r²SCAN+rVV10": -0.37, "RPBE": -0.43, "rev-vdW-DF2": -0.32, "HSE06": -0.4}], "agreement": {"margin": 0.03, "all methods": {"on_each_member's_sign": {"agree": 4, "disagree": 0}, "on_each_pair's_order": {"agree": 4, "disagree": 0, "too_close_to_tell": 2}}, "RPBE against r²SCAN+rVV10": {"on_each_member's_sign": {"agree": 4, "disagree": 0}, "on_each_pair's_order": {"agree": 4, "disagree": 0, "too_close_to_tell": 2}, "mean_difference": -0.04, "mean_absolute_difference_as_percent_of_the_mean_size": 9.2, "mean_absolute_difference_in_changes_between_members_as_percent_of_their_mean_size": 52.6}, "rev-vdW-DF2 against r²SCAN+rVV10": {"on_each_member's_sign": {"agree": 4, "disagree": 0}, "on_each_pair's_order": {"agree": 5, "disagree": 0, "too_close_to_tell": 1}, "mean_difference": 0.0525, "mean_absolute_difference_as_percent_of_the_mean_size": 12.1, "mean_absolute_difference_in_changes_between_members_as_percent_of_their_mean_size": 23.7}, "HSE06 against r²SCAN+rVV10": {"on_each_member's_sign": {"agree": 4, "disagree": 0}, "on_each_pair's_order": {"agree": 5, "disagree": 0, "too_close_to_tell": 1}, "mean_difference": -0.025, "mean_absolute_difference_as_percent_of_the_mean_size": 5.7, "mean_absolute_difference_in_changes_between_members_as_percent_of_their_mean_size": 15.8}}}, {"quantity": "the rise of the vacuum level over the slab's inside, in eV", "methods_and_checks": ["r²SCAN+rVV10, on the lowest structures that a search on learned potentials and DFT's relaxations found. A mean or a change counts from the starting surface. RPBE, rev-vdW-DF2 and HSE06 are single points on the r²SCAN+rVV10 structures and lattice, and of those only rev-vdW-DF2 has dispersion. The cell keeps the untreated lattice, so a modified layer can be strained. Energies have no zero-point, thermal or spin–orbit terms, and none is a barrier. These values haven't been checked against measurements."], "members": [{"member": "0.9 per nm², or 1/12 for each (1×1) cell of the unreconstructed face", "r²SCAN+rVV10": 0.45, "RPBE": 0.42, "rev-vdW-DF2": 0.42, "HSE06": 0.47}, {"member": "1.8 per nm², or 1/6 for each (1×1) cell of the unreconstructed face", "r²SCAN+rVV10": 0.82, "RPBE": 0.78, "rev-vdW-DF2": 0.8, "HSE06": 0.85}, {"member": "3.7 per nm², or 1/3 for each (1×1) cell of the unreconstructed face", "r²SCAN+rVV10": 1.71, "RPBE": 1.62, "rev-vdW-DF2": 1.66, "HSE06": 1.77}, {"member": "5.5 per nm², or 1/2 for each (1×1) cell of the unreconstructed face", "r²SCAN+rVV10": 2.59, "RPBE": 2.47, "rev-vdW-DF2": 2.54, "HSE06": 2.66}], "agreement": {"margin": 0.03, "all methods": {"on_each_member's_sign": {"agree": 4, "disagree": 0}, "on_each_pair's_order": {"agree": 6, "disagree": 0}}, "RPBE against r²SCAN+rVV10": {"on_each_member's_sign": {"agree": 4, "disagree": 0}, "on_each_pair's_order": {"agree": 6, "disagree": 0}, "mean_difference": -0.07, "mean_absolute_difference_as_percent_of_the_mean_size": 5.0, "mean_absolute_difference_in_changes_between_members_as_percent_of_their_mean_size": 4.4}, "rev-vdW-DF2 against r²SCAN+rVV10": {"on_each_member's_sign": {"agree": 4, "disagree": 0}, "on_each_pair's_order": {"agree": 6, "disagree": 0}, "mean_difference": -0.0375, "mean_absolute_difference_as_percent_of_the_mean_size": 2.7, "mean_absolute_difference_in_changes_between_members_as_percent_of_their_mean_size": 1.5}, "HSE06 against r²SCAN+rVV10": {"on_each_member's_sign": {"agree": 4, "disagree": 0}, "on_each_pair's_order": {"agree": 6, "disagree": 0}, "mean_difference": 0.045, "mean_absolute_difference_as_percent_of_the_mean_size": 3.2, "mean_absolute_difference_in_changes_between_members_as_percent_of_their_mean_size": 2.5}}}, {"quantity": "the energy to take off ZnF₂(g), in eV", "methods_and_checks": ["r²SCAN+rVV10. Each value is one local removal from the lowest structure that a search found, with ligands from within 5 Å. What stays behind was only relaxed, so a value is an upper bound, and can jump by several eV between members with the atom that was within reach and how well its hole heals. All the methods share those structures, so their agreement doesn't make such a jump a trend in etching. None has been checked against a measurement. RPBE, rev-vdW-DF2 and HSE06 are single points on the r²SCAN+rVV10 structures and lattice, and of those only rev-vdW-DF2 has dispersion. The cell keeps the untreated lattice, so a modified layer can be strained. Energies have no zero-point, thermal or spin–orbit terms, and none is a barrier."], "members": [{"member": "1.8 per nm², or 1/6 for each (1×1) cell of the unreconstructed face", "note": "Bonds cut: 5 Zn–F and 4 Zn–O. It had 1 of its 2 ligands, and took 1 from other atoms.", "r²SCAN+rVV10": 4.69, "RPBE": 2.89, "rev-vdW-DF2": 3.95, "HSE06": 3.88}, {"member": "3.7 per nm², or 1/3 for each (1×1) cell of the unreconstructed face", "note": "Bonds cut: 4 Zn–F and 3 Zn–O. It had 1 of its 2 ligands, and took 1 from other atoms.", "r²SCAN+rVV10": 4.32, "RPBE": 2.69, "rev-vdW-DF2": 3.63, "HSE06": 3.55}, {"member": "5.5 per nm², or 1/2 for each (1×1) cell of the unreconstructed face", "note": "Bonds cut: 3 Zn–O and 4 Zn–F. It had 2 of its 2 ligands already.", "r²SCAN+rVV10": 4.14, "RPBE": 2.58, "rev-vdW-DF2": 3.49, "HSE06": 3.39}], "agreement": {"margin": 0.03, "all methods": {"on_each_member's_sign": {"agree": 3, "disagree": 0}, "on_each_pair's_order": {"agree": 3, "disagree": 0}}, "RPBE against r²SCAN+rVV10": {"on_each_member's_sign": {"agree": 3, "disagree": 0}, "on_each_pair's_order": {"agree": 3, "disagree": 0}, "mean_difference": -1.66, "mean_absolute_difference_as_percent_of_the_mean_size": 37.9, "mean_absolute_difference_in_changes_between_members_as_percent_of_their_mean_size": 43.6}, "rev-vdW-DF2 against r²SCAN+rVV10": {"on_each_member's_sign": {"agree": 3, "disagree": 0}, "on_each_pair's_order": {"agree": 3, "disagree": 0}, "mean_difference": -0.693, "mean_absolute_difference_as_percent_of_the_mean_size": 15.8, "mean_absolute_difference_in_changes_between_members_as_percent_of_their_mean_size": 16.4}, "HSE06 against r²SCAN+rVV10": {"on_each_member's_sign": {"agree": 3, "disagree": 0}, "on_each_pair's_order": {"agree": 3, "disagree": 0}, "mean_difference": -0.777, "mean_absolute_difference_as_percent_of_the_mean_size": 17.7, "mean_absolute_difference_in_changes_between_members_as_percent_of_their_mean_size": 10.9}}}]}